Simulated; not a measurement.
{"material": "P-4m2 InGaSb₂(100) [zincblende (110)] on Pnma LaFeO₃(100)", "family": "junctions of semiconductors and insulators", "design": {"substrate": "LaFeO3", "film": "InGaSb2", "fit": 1}, "method": "One abrupt interface between two stoichiometric slabs in vacuum, at 0 K, with the film strained to the substrate. Indices are on the axes of each space group's standard setting. Each crystal was relaxed beforehand in r²SCAN+rVV10 in VASP. The learned potential PET-MAD ranked its faces and endings, and with D3 chose the arrangement, and but for magnetic metals and some other magnets set the film's thinning and inner displacements and each slab's far face, which DFT holds as they are. r²SCAN+rVV10 in our DFT code (PAW, 480 eV, dipole correction) relaxed up to 6 Å on each side of the interface, and the same atoms of each slab alone, for up to three pairs of endings. The values are those of the pair with the highest work of separation less the cost of its two cuts, which is the potential's less what the bare slabs gain in DFT. Band edges are those of the unstrained bulk crystals in HSE06, plus any spin–orbit shift from r²SCAN in VASP, lined up by the atoms' potentials in each slab's middle, and followed to the interface along any field there.", "check_against_measurements": {"summary": "The valence offsets were compared with published measurements on 103 pairs, whatever face was measured, and the conduction offsets on 40, many of them derived from measured gaps. They were 0.91 and 0.93 eV off (root mean square). Half of the valence offsets were within 0.38 eV, but 19 missed by over 1 eV, and the worst by 3.9 eV. Sorted afterwards, those with a face that is said to be made neutral by a partly filled plane, or with a warning of a field, did no better than predicting no change, and those with a gap of over 6 eV were about 1.2 eV off. The work and the dipole are unchecked. About a fifth of the library was added after this comparison: most of its magnets, ordered alloys and semimetals, every crystal of over 24 atoms, and those with Pr, Nd or a noble gas.", "properties": {"valence offset": {"bar": "missed, with a mean error in a change of 0.92 eV, against a bar of 0.35 and 1.76 for predicting no change", "least_change_taken_as_resolved": "0.95 eV"}, "conduction offset": {"bar": "missed, with a mean error in a change of 0.70 eV, against a bar of 0.35 and 1.42 for predicting no change", "least_change_taken_as_resolved": "0.95 eV"}}}, "warnings": ["HSE06 can miss a magnet's gap by over 1 eV. It makes those of iron(III)'s and chromium(III)'s oxides too wide, and those of manganese(II)'s compounds too narrow.", "Under this face, InGaSb₂'s ordered cell has planes with unlike shares of In and Ga, where a random alloy's are alike. So its bare levels and the values belong to this ordering and ending, and needn't be the alloy's.", "InGaSb₂ is a small ordered cell, which stands for a crystal whose mixed atoms are usually disordered. Its gap and band edges may differ from a random one's by a few tenths of an eV.", "Nothing tests how far the two crystals would react in time, or whether this interface could be grown. Other faces, endings or oxygen contents can give very different values."], "caution": "Some of these results are doubtful; see the notes after them.", "substrate": {"formula": "LaFeO3", "space_group": "Pnma", "lattice_lengths_A": [5.544, 7.82, 5.533], "face": "(100)", "cells_in_the_ending": 1, "outer_planes_before_relaxing": "O, O at 0.4 Å, LaFe₂O₂ at 1.5 Å, La at 1.7 Å (the cut goes through a plane of O₂, and leaves it partly filled, with O)", "on_the_relaxed_bare_face": "each element's outermost atom lies at a depth of 0.0 Å for O, 1.0 Å for Fe and 1.0 Å for La", "space_group_note": "The group is that without the spins. The cell was relaxed in a magnetic order of lower symmetry.", "hse06_gap_eV": 3.66, "r2scan_rvv10_gap_without_spin_orbit_coupling_eV": 1.7, "spin_orbit_coupling_included": false, "bare_ionisation_energy_eV": 6.64, "bare_electron_affinity_eV": 2.98}, "film": {"formula": "InGaSb2", "space_group": "P-4m2", "lattice_lengths_A": [4.445, 4.445, 6.388], "face": "(100)", "cells_in_the_ending": 1, "outer_planes_before_relaxing": "GaSb, InSb at 2.2 Å", "on_the_relaxed_bare_face": "each element's outermost atom lies at a depth of 0.0 Å for Sb, 0.9 Å for Ga and 2.4 Å for In", "note": "The lattice lengths are the unstrained crystal's, and the bare levels the strained film's.", "hse06_gap_eV": 0.11, "r2scan_rvv10_gap_without_spin_orbit_coupling_eV": 0.06, "spin_orbit_coupling_included": true, "bare_ionisation_energy_eV": 4.6, "bare_electron_affinity_eV": 4.49}, "fit": "3 cells of InGaSb₂(100) on 2 of LaFeO₃(100), with [011] along [010], in 86.5 Å² and 200 atoms; the film is strained by +1.6% and +0.0% in the plane and −0.3% along its normal", "values": {"valence_offset_eV": 2.68, "conduction_offset_eV": -0.86, "work_of_separation_J_per_m2": 0.8, "shortest_distance_across_A": 1.91, "interface_dipole_eV": 0.64, "alignment": "straddling (type I), with the lower conduction edge in InGaSb₂ and the higher valence edge in InGaSb₂"}, "standard_errors": {}, "definitions": {"valence_offset_eV": "The film's valence edge less the substrate's.", "conduction_offset_eV": "The film's conduction edge less the substrate's.", "work_of_separation_J_per_m2": "The energy to part the interface into two relaxed slabs, with the film still strained.", "shortest_distance_across_A": "The shortest distance between an atom of the substrate and one of the film.", "interface_dipole_eV": "How far joining raises the film's levels against the substrate's, from where a common vacuum level puts them."}, "search": ["the learned potential PET-MAD, with D3's dispersion, relaxed 96 placings of 4 pairs of endings, and has a work of separation of 0.85 J/m² for this one", "LaFeO₃ ends, before relaxing and in one cell of its face, in O, O at 0.4 Å, LaFe₂O₂ at 1.5 Å, La at 1.7 Å (the cut goes through a plane of O₂, and leaves it partly filled, with O)", "InGaSb₂ ends, before relaxing and in one cell of its face, in GaSb, InSb at 2.2 Å", "InGaSb₂'s indices are on its ordered cell's axes, and its (100) is the (110) face of its parent zincblende", "the potential has no spin, and was given Ga in place of Fe"], "other_endings": ["in the same DFT with LaFeO₃ ending in O₂, LaFe₂O₂ at 1.2 Å, La at 1.4 Å, O₂ at 2.4 Å, which ranks 0.05 J/m² behind: valence offset +2.29 eV, conduction offset −1.26 eV, dipole +0.35 eV and work of separation 0.75 J/m², with a bare ionisation energy of 6.54 eV for LaFeO₃ and Ga–O nearest across (its joined cell's furthest atom, of O, moved 2.37 Å; less sure, for a rearranged joined cell)", "in the same DFT with InGaSb₂ ending in InSb, GaSb at 2.2 Å, which ranks 0.06 J/m² behind: valence offset +2.68 eV, conduction offset −0.87 eV, dipole +0.50 eV and work of separation 0.74 J/m², with a bare ionisation energy of 4.46 eV for InGaSb₂ and In–O nearest across (its joined cell's furthest atom, of O, moved 1.08 Å)"], "bonding": "shortest distance across 1.91 Å (Ga–O, the film's atom first); contacts within 1.17 times their covalent radii and 0.7 Å of both atoms' shortest: Ga–O 3.5 per nm² at 1.91–1.92 Å, Sb–Fe 2.3 per nm² at 2.86–2.90 Å, Sb–La 1.2 per nm² at 3.16 Å", "magnetism": ["bulk LaFeO₃ is antiferromagnetic, with 4.0 µB on Fe, which came lowest from 4 collinear starts in VASP's r²SCAN before it was relaxed, by 93 meV for each magnetic atom; longer and non-collinear orders weren't tried, and the real crystal's may differ", "in our DFT code's spheres, which differ from VASP's, its magnetic atoms nearest the interface have 3.6 to 3.7 µB on Fe, against 3.6 µB on Fe at the bare face; inside the slab they have 3.7 to 3.8 µB on Fe", "LaFeO₃'s cells are counted as magnetic ones, and its slab's moments needn't cancel", "LaFeO₃'s edges leave out spin–orbit coupling", "with spins started as in the bulk, the joined cell has 0.0 µB, and its parts 0.0"], "moments_of_the_structures_atoms_bohr_magnetons": [-0.19, 0.19, -0.0, 0.01, 3.55, -3.55, -0.08, 0.0, -0.06, 0.06, 0.11, 0.06, -0.0, -0.02, -3.69, 3.69, -0.01, -0.0, -0.03, -0.02, 0.0, -0.03, -0.0, 0.0, 3.78, -3.73, 0.0, -0.0, 0.0, 0.01, 0.01, -0.0, -0.0, -0.0, -3.79, 3.78, -0.0, -0.0, 0.01, -0.01, -0.01, 0.01, 0.0, 0.0, 3.78, -3.74, 0.0, 0.0, 0.0, -0.0, 0.01, -0.02, -0.0, -0.0, -3.73, 3.75, -0.0, 0.0, 0.02, 0.08, -0.09, -0.04, 0.0, 0.0, 3.62, -3.66, -0.04, -0.0, 0.11, -0.16, -0.19, 0.19, -0.0, 0.01, 3.55, -3.55, -0.08, 0.0, -0.06, 0.06, 0.11, 0.06, -0.0, -0.02, -3.69, 3.69, -0.01, -0.0, -0.03, -0.02, 0.0, -0.03, -0.0, 0.0, 3.78, -3.73, 0.0, -0.0, -0.0, 0.01, 0.01, -0.0, -0.0, -0.0, -3.78, 3.78, -0.0, -0.0, 0.0, -0.0, -0.0, 0.0, 0.0, 0.0, 3.78, -3.78, 0.0, -0.0, -0.0, -0.0, -0.01, -0.0, -0.0, -0.01, -3.74, 3.72, -0.0, -0.0, 0.02, -0.03, -0.02, 0.02, 0.01, 0.0, 3.56, -3.59, 0.04, 0.0, 0.23, -0.09, 0.0, -0.0, -0.0, 0.0, 0.0, -0.0, -0.0, 0.0, 0.0, -0.0, -0.0, 0.0, 0.0, -0.0, -0.0, 0.0, 0.0, -0.0, -0.0, 0.03, -0.0, -0.0, 0.0, -0.0, -0.0, -0.0, 0.0, -0.0, -0.0, 0.0, 0.0, -0.0, -0.0, 0.0, -0.0, -0.0, 0.0, 0.0, -0.0, -0.01, -0.0, -0.0, 0.0, -0.0, -0.0, -0.0, 0.0, -0.0, -0.0, -0.0, 0.0, -0.0, -0.0, -0.0, -0.0, -0.01, -0.01, 0.0, 0.0, -0.02], "structure": {"cell_A": [[0.0, 7.82, 0.0], [-11.066, 0.0, 0.0], [0.0, 0.0, 53.76]], "symbols": "O O La O Fe Fe O La O O O O La O Fe Fe O La O O O O La O Fe Fe O La O O O O La O Fe Fe O La O O O O La O Fe Fe O La O O O O La O Fe Fe O La O O O O La O Fe Fe O La O O O O La O Fe Fe O La O O O O La O Fe Fe O La O O O O La O Fe Fe O La O O O O La O Fe Fe O La O O O O La O Fe Fe O La O O O O La O Fe Fe O La O O O O La O Fe Fe O La O O In Sb Ga Sb In Sb Ga Sb In Sb Ga Sb In Sb Ga Sb In Sb Ga Sb In Sb Ga Sb In Sb Ga Sb In Sb Ga Sb In Sb Ga Sb In Sb Ga Sb In Sb Ga Sb In Sb Ga Sb In Sb Ga Sb In Sb Ga Sb In Sb Ga Sb", "substrate_atoms": 140, "positions_from_the_learned_potential_A": [[-3.48, 3.88, 6.64], [-1.71, 0.02, 6.69], [-2.61, 5.77, 7.66], [-5.35, 1.99, 7.63], [-5.7, 0.06, 7.7], [-5.12, 3.87, 7.58], [-0.24, 5.62, 7.58], [-2.72, 1.89, 7.75], [-4.25, 4.09, 9.23], [-4.05, 7.56, 8.58], [-1.47, 3.63, 9.1], [-1.18, 0.18, 9.34], [-5.51, 5.83, 10.28], [-3.18, 1.88, 10.35], [-2.76, 0.0, 10.47], [-2.8, 3.85, 10.45], [-2.46, 5.88, 10.41], [-0.05, 2.04, 10.5], [-4.28, 4.21, 11.74], [-4.33, 7.5, 11.6], [-1.56, 3.6, 11.97], [-1.56, 0.31, 11.97], [-2.8, 5.86, 13.01], [-5.12, 1.95, 13.1], [-5.53, 0.0, 13.18], [-5.53, 3.91, 13.18], [-0.41, 5.86, 13.26], [-2.73, 1.95, 13.34], [-3.97, 4.22, 14.38], [-3.97, 7.51, 14.38], [-1.21, 3.6, 14.75], [-1.21, 0.31, 14.75], [-5.5, 5.86, 15.78], [-3.18, 1.95, 15.87], [-2.77, 0.0, 15.95], [-2.77, 3.91, 15.95], [-2.35, 5.86, 16.03], [-0.04, 1.95, 16.12], [-4.33, 4.22, 17.15], [-4.33, 7.51, 17.15], [-1.56, 3.6, 17.52], [-1.56, 0.31, 17.52], [-2.8, 5.86, 18.56], [-5.12, 1.95, 18.64], [-5.53, 0.0, 18.72], [-5.53, 3.91, 18.72], [-0.41, 5.86, 18.8], [-2.73, 1.95, 18.89], [-3.97, 4.22, 19.92], [-3.97, 7.51, 19.92], [-1.21, 3.63, 20.25], [-1.21, 0.26, 20.3], [-5.49, 5.83, 21.36], [-3.11, 1.98, 21.44], [-2.75, 0.01, 21.45], [-2.73, 3.93, 21.47], [-2.38, 5.88, 21.58], [-0.02, 1.91, 21.61], [-4.11, 4.18, 22.95], [-4.28, 7.61, 22.59], [-1.51, 3.58, 22.95], [-1.63, 0.27, 23.19], [-2.68, 5.98, 24.05], [-5.3, 2.02, 24.17], [-5.43, 0.03, 24.07], [-5.68, 4.04, 24.23], [-0.27, 5.8, 24.03], [-2.81, 2.04, 24.36], [-3.99, 7.78, 25.31], [-1.09, 3.45, 25.7], [-9.02, 3.88, 6.64], [-7.24, 0.02, 6.69], [-8.15, 5.77, 7.66], [-10.89, 1.99, 7.63], [-0.17, 0.06, 7.7], [-10.66, 3.87, 7.58], [-5.78, 5.62, 7.58], [-8.25, 1.89, 7.75], [-9.78, 4.09, 9.23], [-9.58, 7.56, 8.58], [-7.0, 3.63, 9.1], [-6.71, 0.18, 9.34], [-11.04, 5.83, 10.28], [-8.71, 1.88, 10.35], [-8.29, 0.0, 10.47], [-8.34, 3.85, 10.45], [-8.0, 5.88, 10.41], [-5.59, 2.04, 10.5], [-9.81, 4.21, 11.74], [-9.87, 7.5, 11.6], [-7.09, 3.6, 11.97], [-7.09, 0.31, 11.97], [-8.34, 5.86, 13.01], [-10.65, 1.95, 13.1], [0.0, 0.0, 13.18], [0.0, 3.91, 13.18], [-5.95, 5.86, 13.26], [-8.26, 1.95, 13.34], [-9.51, 4.22, 14.38], [-9.51, 7.51, 14.38], [-6.74, 3.6, 14.75], [-6.74, 0.31, 14.75], [-11.03, 5.86, 15.78], [-8.71, 1.95, 15.87], [-8.3, 0.0, 15.95], [-8.3, 3.91, 15.95], [-7.89, 5.86, 16.03], [-5.57, 1.95, 16.12], [-9.86, 4.22, 17.15], [-9.86, 7.51, 17.15], [-7.09, 3.6, 17.52], [-7.09, 0.31, 17.52], [-8.34, 5.86, 18.56], [-10.65, 1.95, 18.64], [0.0, 0.0, 18.72], [0.0, 3.91, 18.72], [-5.95, 5.86, 18.8], [-8.26, 1.95, 18.89], [-9.51, 4.22, 19.92], [-9.51, 7.51, 19.92], [-6.76, 3.62, 20.18], [-6.73, 0.29, 20.28], [-11.0, 5.84, 21.34], [-8.62, 1.97, 21.41], [-8.3, 0.0, 21.42], [-8.26, 3.93, 21.42], [-7.93, 5.89, 21.48], [-5.55, 1.98, 21.56], [-9.66, 4.1, 22.86], [-9.92, 7.6, 22.52], [-6.86, 3.69, 22.74], [-7.06, 0.3, 23.03], [-8.3, 5.96, 24.0], [-10.67, 1.95, 24.02], [-10.89, 7.77, 24.29], [-0.09, 3.87, 24.15], [-5.86, 5.99, 24.03], [-8.31, 2.0, 24.17], [-9.18, 7.69, 25.09], [-7.41, 4.11, 25.26], [-10.94, 5.68, 46.39], [-0.88, 3.19, 47.12], [-0.17, 2.17, 44.76], [-1.16, 7.48, 44.7], [-0.13, 6.04, 42.49], [-1.0, 3.36, 42.49], [-0.13, 2.13, 40.27], [-1.13, 7.45, 40.27], [-0.13, 6.04, 38.06], [-1.0, 3.36, 38.06], [-0.13, 2.13, 35.84], [-1.13, 7.45, 35.84], [-0.13, 6.04, 33.62], [-1.0, 3.36, 33.62], [-0.12, 2.15, 31.43], [-1.09, 7.47, 31.37], [-0.05, 6.22, 29.05], [-1.04, 3.58, 29.39], [-0.32, 2.47, 27.15], [-1.09, 7.7, 26.83], [-7.25, 0.46, 46.39], [-8.26, 5.79, 47.12], [-7.54, 4.77, 44.76], [-8.54, 2.27, 44.7], [-7.51, 0.83, 42.49], [-8.38, 5.96, 42.49], [-7.51, 4.74, 40.27], [-8.5, 2.23, 40.27], [-7.51, 0.83, 38.06], [-8.38, 5.96, 38.06], [-7.51, 4.74, 35.84], [-8.5, 2.23, 35.84], [-7.51, 0.83, 33.62], [-8.38, 5.96, 33.62], [-7.53, 4.75, 31.38], [-8.52, 2.26, 31.49], [-7.58, 0.68, 29.38], [-8.3, 5.84, 29.07], [-7.18, 4.18, 27.15], [-8.71, 2.08, 27.34], [-3.56, 3.07, 46.39], [-4.57, 0.58, 47.12], [-3.85, 7.38, 44.76], [-4.85, 4.88, 44.7], [-3.82, 3.43, 42.49], [-4.69, 0.75, 42.49], [-3.82, 7.35, 40.27], [-4.82, 4.84, 40.27], [-3.82, 3.43, 38.06], [-4.69, 0.75, 38.06], [-3.82, 7.35, 35.84], [-4.82, 4.84, 35.84], [-3.82, 3.43, 33.62], [-4.69, 0.75, 33.62], [-3.8, 7.33, 31.39], [-4.84, 4.83, 31.4], [-3.8, 3.34, 29.24], [-4.75, 0.69, 29.2], [-3.73, 7.18, 27.1], [-4.5, 4.55, 26.81]], "relaxed_positions_A": [[-3.48, 3.88, 6.64], [-1.71, 0.02, 6.69], [-2.61, 5.77, 7.66], [-5.35, 1.99, 7.63], [-5.7, 0.06, 7.7], [-5.12, 3.87, 7.58], [-0.24, 5.62, 7.58], [-2.72, 1.89, 7.75], [-4.25, 4.09, 9.23], [-4.05, 7.56, 8.58], [-1.47, 3.63, 9.1], [-1.18, 0.18, 9.34], [-5.51, 5.83, 10.28], [-3.18, 1.88, 10.35], [-2.76, 0.0, 10.47], [-2.8, 3.85, 10.45], [-2.46, 5.88, 10.41], [-0.05, 2.04, 10.5], [-4.28, 4.21, 11.74], [-4.33, 7.5, 11.6], [-1.56, 3.6, 11.97], [-1.56, 0.31, 11.97], [-2.8, 5.86, 13.01], [-5.12, 1.95, 13.1], [-5.53, 0.0, 13.18], [-5.53, 3.91, 13.18], [-0.41, 5.86, 13.26], [-2.73, 1.95, 13.34], [-3.97, 4.22, 14.38], [-3.97, 7.51, 14.38], [-1.21, 3.6, 14.75], [-1.21, 0.31, 14.75], [-5.5, 5.86, 15.78], [-3.18, 1.95, 15.87], [-2.77, 0.0, 15.95], [-2.77, 3.91, 15.95], [-2.35, 5.86, 16.03], [-0.04, 1.95, 16.12], [-4.33, 4.22, 17.15], [-4.33, 7.51, 17.15], [-1.56, 3.6, 17.52], [-1.56, 0.31, 17.52], [-2.8, 5.86, 18.56], [-5.12, 1.95, 18.64], [-5.53, 0.0, 18.72], [-5.53, 3.91, 18.72], [-0.41, 5.86, 18.8], [-2.73, 1.95, 18.89], [-3.97, 4.22, 19.92], [-3.97, 7.51, 19.92], [-1.21, 3.61, 20.28], [-1.2, 0.29, 20.31], [-5.49, 5.83, 21.38], [-3.14, 1.98, 21.41], [-2.75, 0.02, 21.48], [-2.75, 3.93, 21.49], [-2.35, 5.89, 21.6], [-0.02, 1.91, 21.65], [-4.12, 4.23, 22.92], [-4.32, 7.61, 22.61], [-1.51, 3.58, 22.99], [-1.67, 0.3, 23.22], [-2.68, 6.0, 24.08], [-5.26, 2.04, 24.18], [-5.44, 0.02, 24.13], [-5.67, 4.03, 24.26], [-0.29, 5.81, 24.05], [-2.82, 2.03, 24.43], [-3.95, 7.78, 25.35], [-1.14, 3.39, 25.75], [-9.02, 3.88, 6.64], [-7.24, 0.02, 6.69], [-8.15, 5.77, 7.66], [-10.89, 1.99, 7.63], [-0.17, 0.06, 7.7], [-10.66, 3.87, 7.58], [-5.78, 5.62, 7.58], [-8.25, 1.89, 7.75], [-9.78, 4.09, 9.23], [-9.58, 7.56, 8.58], [-7.0, 3.63, 9.1], [-6.71, 0.18, 9.34], [-11.04, 5.83, 10.28], [-8.71, 1.88, 10.35], [-8.29, 0.0, 10.47], [-8.34, 3.85, 10.45], [-8.0, 5.88, 10.41], [-5.59, 2.04, 10.5], [-9.81, 4.21, 11.74], [-9.87, 7.5, 11.6], [-7.09, 3.6, 11.97], [-7.09, 0.31, 11.97], [-8.34, 5.86, 13.01], [-10.65, 1.95, 13.1], [0.0, 0.0, 13.18], [0.0, 3.91, 13.18], [-5.95, 5.86, 13.26], [-8.26, 1.95, 13.34], [-9.51, 4.22, 14.38], [-9.51, 7.51, 14.38], [-6.74, 3.6, 14.75], [-6.74, 0.31, 14.75], [-11.03, 5.86, 15.78], [-8.71, 1.95, 15.87], [-8.3, 0.0, 15.95], [-8.3, 3.91, 15.95], [-7.89, 5.86, 16.03], [-5.57, 1.95, 16.12], [-9.86, 4.22, 17.15], [-9.86, 7.51, 17.15], [-7.09, 3.6, 17.52], [-7.09, 0.31, 17.52], [-8.34, 5.86, 18.56], [-10.65, 1.95, 18.64], [0.0, 0.0, 18.72], [0.0, 3.91, 18.72], [-5.95, 5.86, 18.8], [-8.26, 1.95, 18.89], [-9.51, 4.22, 19.92], [-9.51, 7.51, 19.92], [-6.76, 3.59, 20.19], [-6.72, 0.31, 20.29], [-11.0, 5.83, 21.36], [-8.67, 1.97, 21.4], [-8.3, 0.01, 21.44], [-8.27, 3.93, 21.44], [-7.9, 5.89, 21.49], [-5.55, 1.98, 21.6], [-9.66, 4.12, 22.87], [-9.93, 7.58, 22.53], [-6.88, 3.67, 22.77], [-7.09, 0.31, 23.07], [-8.3, 5.95, 24.02], [-10.68, 1.94, 24.04], [-10.89, 7.78, 24.34], [-0.11, 3.88, 24.22], [-5.84, 5.98, 24.06], [-8.32, 2.02, 24.18], [-9.21, 7.68, 25.12], [-7.47, 4.14, 25.28], [-10.93, 5.68, 46.41], [-0.87, 3.19, 47.14], [-0.16, 2.17, 44.78], [-1.15, 7.48, 44.72], [-0.12, 6.04, 42.51], [-0.99, 3.36, 42.51], [-0.13, 2.13, 40.29], [-1.12, 7.45, 40.29], [-0.12, 6.04, 38.08], [-0.99, 3.36, 38.08], [-0.13, 2.13, 35.86], [-1.12, 7.45, 35.86], [-0.12, 6.04, 33.64], [-0.99, 3.36, 33.64], [-0.11, 2.15, 31.46], [-1.09, 7.47, 31.38], [-0.03, 6.2, 29.1], [-1.04, 3.57, 29.43], [-0.34, 2.44, 27.2], [-1.08, 7.65, 26.91], [-7.24, 0.47, 46.41], [-8.25, 5.79, 47.14], [-7.54, 4.78, 44.78], [-8.53, 2.27, 44.72], [-7.5, 0.83, 42.51], [-8.37, 5.97, 42.51], [-7.5, 4.74, 40.29], [-8.5, 2.24, 40.29], [-7.5, 0.83, 38.08], [-8.37, 5.97, 38.08], [-7.5, 4.74, 35.86], [-8.5, 2.24, 35.86], [-7.5, 0.83, 33.64], [-8.37, 5.97, 33.64], [-7.54, 4.75, 31.4], [-8.51, 2.25, 31.5], [-7.57, 0.68, 29.41], [-8.29, 5.85, 29.09], [-7.19, 4.19, 27.18], [-8.7, 2.05, 27.31], [-3.56, 3.07, 46.41], [-4.56, 0.58, 47.14], [-3.85, 7.38, 44.78], [-4.84, 4.88, 44.72], [-3.81, 3.43, 42.51], [-4.68, 0.75, 42.51], [-3.82, 7.35, 40.29], [-4.81, 4.84, 40.29], [-3.81, 3.43, 38.08], [-4.68, 0.75, 38.08], [-3.82, 7.35, 35.86], [-4.81, 4.84, 35.86], [-3.81, 3.43, 33.64], [-4.68, 0.75, 33.64], [-3.8, 7.33, 31.41], [-4.85, 4.83, 31.41], [-3.8, 3.35, 29.27], [-4.75, 0.7, 29.21], [-3.71, 7.18, 27.15], [-4.51, 4.58, 26.87]], "largest_force_eV_per_A": 0.055}, "notes_on_the_results": {"warnings": ["LaFeO₃'s bare levels, and so the dipole, are those of its partly filled plane, and may be far from a real surface's. So may the line-up, where the crystals hardly bond.", "r²SCAN inverts InGaSb₂'s bands, at least with spin–orbit coupling, so its shifts are those of its p and s levels at Γ, which were told apart once beforehand. Its edges are less sure for that."]}, "run_times": ["structure search with the learned potential PET-MAD and D3 (200 atoms): 641 s on 16 vCPUs (AMD EPYC).", "r²SCAN+rVV10 potentials and edges of a bulk crystal in our DFT code, 2 runs (4 to 20 atoms): 4 to 11 s each on 16 vCPUs (AMD EPYC).", "HSE06 band edges of a bulk crystal in our DFT code, 2 runs (4 to 20 atoms): 6 to 29 s each on 16 vCPUs (AMD EPYC).", "r²SCAN+rVV10 relaxation of a slab in our DFT code, 7 runs (60 to 200 atoms): 59 to 2,483 s each on 16 vCPUs (AMD EPYC, Intel Xeon).", "r²SCAN+rVV10 single point of a slab in our DFT code, 3 runs (200 atoms): 834 to 1,453 s each on 60 vCPUs (Intel Xeon).", "r²SCAN+rVV10 single point of a slab in our DFT code, 4 runs (60 to 140 atoms): 63 to 399 s each on 16 vCPUs (AMD EPYC, Intel Xeon)."]}